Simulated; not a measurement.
{"subject": "Diffusion of O as an interstitial, or on a site beside an interstitial N atom, along the Σ5 (310)[001] symmetric tilt boundary of TiN (rock salt)", "series": ["Interstitials diffusing along the Σ5 (310)[001] symmetric tilt boundary of TiN (rock salt), in which the moving element changes", "Diffusion of O as an interstitial, or on a site beside an interstitial N atom, along grain boundaries of TiN (rock salt), in which the boundary changes"], "method": "Plane-wave PAW r²SCAN, at a cutoff of 540 eV, with no spin–orbit coupling, zero-point energy, tunnelling or entropy. The periodic cell has 152 sites and one defect, 7.9 Å from its images. Its size is fixed, as are the atoms at its second boundary, 13.4 Å away. The perfect crystal's cell has 128 sites, and meshes that are about as dense. A learned potential proposed the defect's forms and the hops between them, some of several atoms at once, within about 4.5 Å of the boundary. An optimiser of ours then relaxed on r²SCAN's forces the forms that might be lowest, and the forms and saddles of the lowest routes, aiming at 0.03 eV/Å, on 6 k-points and with a Gaussian smearing of 0.25 eV. Those runs had no spin. It passed by those of the host's hops that the potential, corrected by the case's DFT results, put about 0.3 eV or more under their route's top. Hops in which atoms pass from site to site in a ring round the cell were left out. Each relaxed hop was traced from end to end, in steps that move no atom by more than about 1 Å, so a short one may have no points but its ends and its top. No frequencies were calculated. Each energy is a single point on 36 k-points, with a search for lower electronic states, extrapolated from a smearing of 0.15 eV. There the program solves a few k-points and interpolates to the rest, and the search's trials take a coarser mesh. The other methods are such single points on r²SCAN's deciding structures, on 36 k-points, scaled to their own volume of TiN: PBEsol (510 eV, lengths × 0.9931) and RPBE (510 eV, lengths × 1.01). Lengths, charges and moments are r²SCAN's. A route is a chain of hops that carries O on without end, at least partly along the named direction, and its migration barrier is its highest point over that defect's lowest form. A guest and its vacancy or extra atom travel together, within about half the cell's width, so routes on which they part are left out. Of the host's atoms only N was sent from site to site, so forms and routes with antisites weren't sought, though any that turned up count. They could raise or lower the barrier. Each migration barrier counts from the lowest state in its own cell, so where the boundary binds the mover it can have a higher one than the crystal and still carry more.", "known_errors": "In random cases without a gap, a second search, twice as hard and on another potential, changed the easiest direction's value by 0.03 eV on average (2% of the mean value), and by over 0.1 eV in 4 of 32, and the other direction's by 0.02 eV on average (1% of the mean value), and by over 0.1 eV in 3 of 32. In tests, mostly of metals' grain boundaries, a new search in a cell of about twice the area changed the easiest direction's value by 0.15 eV on average (8% of the mean value), and by over 0.1 eV in 7 of 12, and the other direction's by 0.13 eV on average (6% of the mean value), and by over 0.1 eV in 3 of 11. One ordered boundary or interface at 0 K isn't a real one, which is more disordered and has many routes.", "lab_check": "Too few measurements could be compared to pass or fail our migration barriers in conducting compounds. The mean error of r²SCAN was 1.56 eV for 3 loosely measured activation energies of guests in films of TiN (205% of their size, with all of ours too high). Such measurements disagree widely, and a film may have open gaps between its grains.", "clean_boundary": {"method": "r²SCAN", "crystal": "rock salt", "sigma": 5, "disorientation_deg": 36.87, "energy_J_m2": 1.994, "excess_volume_A": 0.64, "work_of_separation_J_m2": 2.0, "roomiest_hole_radius_A": 2.1, "roomiest_hole_radius_in_the_bulk_A": 1.83, "repeat_in_coincidence_cells": 1, "found_by": "A search of 609 trials on interatomic potentials, ranked by the learned PET-MAD, varied the grains' slide, the boundary's number of atoms and its repeat, at the crystal's composition. r²SCAN relaxed the lowest candidates, and this is the lowest of those that ended soundly, or the simplest that ties with it. Another form lies within 3% of its energy."}, "in_the_perfect_crystal": [{"defect": "O as an interstitial, or on a site beside an interstitial N atom", "searched": {"PET-MAD": {"starts": 62, "forms": 8, "paths": 339}, "r²SCAN": {"forms": 6, "paths": 11, "further_tops_looked_at": 10}}, "forms": [{"form": "A", "O": {"neighbours_A": {"Ti": [1.89, 1.89, 1.89, 1.89], "N": [2.14, 2.14, 2.14, 2.14]}, "next_atom_beyond_those_A": 3.5, "Voronoi_volume_A3": 6.9, "from_the_nearest_N_site_A": 1.83, "Bader_charge_e": -1.13}, "over_the_lowest_form_eV": {"r²SCAN": 0.0}}, {"form": "B", "O": {"neighbours_A": {"Ti": [1.98, 1.98, 1.98], "N": [2.18]}, "next_atom_beyond_those_A": 2.53, "Voronoi_volume_A3": 9.9, "from_the_nearest_N_site_A": 0.5, "Bader_charge_e": -1.33}, "N_atom_farthest_off_a_site": {"neighbours_A": {"Ti": [1.87, 1.87, 1.87, 1.91], "N": [2.18, 2.18, 2.18], "O": [2.18]}, "next_atom_beyond_those_A": 3.41, "Voronoi_volume_A3": 7.1, "from_the_nearest_N_site_A": 1.68}, "O_to_that_A": 2.18, "host_atoms_well_off_their_sites": 1, "over_the_lowest_form_eV": {"r²SCAN": 0.58}}], "main_hops": [{"hop": 1, "between_forms": ["A", "B"], "atoms_that_move_A": [["N", 1.37], ["O", 1.33]], "O_at_the_top": {"neighbours_A": {"Ti": [1.89, 1.89, 1.89, 2.34], "N": [2.2, 2.33, 2.33, 2.33]}, "next_atom_beyond_those_A": 3.02, "Voronoi_volume_A3": 8.7, "Bader_charge_e": -1.22}, "top_over_its_two_ends_eV": {"r²SCAN": [1.3, 0.73]}, "top_over_the_lowest_form_eV": {"r²SCAN": 1.3}}, {"hop": 2, "between_forms": ["B", "one that isn't listed"], "atoms_that_move_A": [["N", 1.59]], "N_at_the_top": {"neighbours_A": {"Ti": [1.87, 1.87, 1.87, 2.33], "O": [2.2], "N": [2.38, 2.38, 2.38]}, "next_atom_beyond_those_A": 3.0, "Voronoi_volume_A3": 8.7, "Bader_charge_e": -1.39}, "top_over_the_lowest_form_eV": {"r²SCAN": 1.3}}], "lowest_route_in_any_direction": {"hops_in_a_repeat": 4, "repeat_A": 3.0, "highest_hop": 2, "migration_barrier_eV": {"r²SCAN": 1.3, "RPBE": 1.1}}}], "at_the_boundary": [{"defect": "O as an interstitial, or on a site beside an interstitial N atom", "searched": {"PET-MAD": {"starts": 148, "forms": 51, "paths": 894}, "r²SCAN": {"forms": 11, "paths": 11, "further_tops_looked_at": 47}}, "forms": [{"form": "A", "O": {"height_A": 0.51, "neighbours_A": {"Ti": [1.88, 1.98, 2.02, 2.18], "N": [2.22]}, "next_atom_beyond_those_A": 2.56, "Voronoi_volume_A3": 9.8, "from_the_nearest_N_site_A": 1.81, "Bader_charge_e": -1.25}, "over_the_lowest_form_eV": {"r²SCAN": 0.0}}, {"form": "B", "O": {"height_A": 0.69, "neighbours_A": {"Ti": [2.13, 2.18, 2.24, 2.28, 2.29]}, "next_atom_beyond_those_A": 2.86, "Voronoi_volume_A3": 12.5, "from_the_nearest_N_site_A": 0.06, "Bader_charge_e": -1.41}, "N_atom_farthest_off_a_site": {"height_A": 0.39, "neighbours_A": {"Ti": [1.91, 1.95, 1.97, 2.28, 2.37], "N": [2.14]}, "next_atom_beyond_those_A": 2.65, "Voronoi_volume_A3": 9.5, "from_the_nearest_N_site_A": 1.64}, "O_to_that_A": 2.86, "host_atoms_well_off_their_sites": 1, "over_the_lowest_form_eV": {"r²SCAN": 0.69}}, {"form": "C", "O": {"height_A": 0.74, "neighbours_A": {"Ti": [2.07, 2.11, 2.2, 2.22, 2.31]}, "next_atom_beyond_those_A": 2.77, "Voronoi_volume_A3": 11.9, "from_the_nearest_N_site_A": 0.14, "Bader_charge_e": -1.4}, "N_atom_farthest_off_a_site": {"height_A": 0.39, "neighbours_A": {"Ti": [1.91, 1.94, 1.99, 2.22, 2.38], "N": [2.14]}, "next_atom_beyond_those_A": 2.65, "Voronoi_volume_A3": 9.5, "from_the_nearest_N_site_A": 1.63}, "O_to_that_A": 2.77, "host_atoms_well_off_their_sites": 1, "over_the_lowest_form_eV": {"r²SCAN": 0.77}}, {"form": "D", "O": {"height_A": 0.77, "neighbours_A": {"Ti": [2.08, 2.15, 2.19, 2.22]}, "next_atom_beyond_those_A": 2.73, "Voronoi_volume_A3": 13.1, "from_the_nearest_N_site_A": 0.2, "Bader_charge_e": -1.39}, "N_atom_farthest_off_a_site": {"height_A": 0.44, "neighbours_A": {"Ti": [1.86, 1.94, 1.98, 2.1], "N": [2.18]}, "next_atom_beyond_those_A": 2.63, "Voronoi_volume_A3": 9.7, "from_the_nearest_N_site_A": 1.75}, "O_to_that_A": 3.12, "host_atoms_well_off_their_sites": 1, "over_the_lowest_form_eV": {"r²SCAN": 0.86}}], "main_hops": [{"hop": 1, "between_forms": ["B", "A"], "atoms_that_move_A": [["N", 2.76], ["O", 2.47]], "O_at_the_top": {"height_A": 0.79, "neighbours_A": {"Ti": [1.91, 1.93, 2.02]}, "next_atom_beyond_those_A": 2.42, "Voronoi_volume_A3": 10.8, "Bader_charge_e": -1.27}, "top_over_its_two_ends_eV": {"r²SCAN": [1.8, 2.49]}, "top_over_the_lowest_form_eV": {"r²SCAN": 2.49}}, {"hop": 2, "between_forms": ["B", "D"], "atoms_that_move_A": [["N", 3.31], ["N", 1.82]], "N_at_the_top": {"height_A": 0.78, "neighbours_A": {"Ti": [1.74, 1.81, 1.97]}, "next_atom_beyond_those_A": 2.32, "Voronoi_volume_A3": 10.3, "Bader_charge_e": -1.36}, "top_over_its_two_ends_eV": {"r²SCAN": [2.01, 1.84]}, "top_over_the_lowest_form_eV": {"r²SCAN": 2.7}}, {"hop": 3, "between_forms": ["C", "A"], "atoms_that_move_A": [["O", 3.17], ["N", 2.68]], "O_at_the_top": {"height_A": 0.22, "neighbours_A": {"Ti": [1.89, 2.11, 2.12, 2.2], "N": [2.28, 2.44]}, "next_atom_beyond_those_A": 2.56, "Voronoi_volume_A3": 11.1, "Bader_charge_e": -1.3}, "top_over_its_two_ends_eV": {"r²SCAN": [2.04, 2.82]}, "top_over_the_lowest_form_eV": {"r²SCAN": 2.82}}], "lowest_route_along_[001]": {"hops_in_a_repeat": 2, "repeat_A": {"[001]": 4.23, "[1-30]": 0.0}, "highest_hop": 3, "migration_barrier_eV": {"r²SCAN": 2.82, "PBEsol": 2.61, "RPBE": 2.54}}, "lowest_route_along_[1-30]": {"hops_in_a_repeat": 8, "repeat_A": {"[001]": 0.0, "[1-30]": 6.69}, "highest_hop": 2, "migration_barrier_eV": {"r²SCAN": 2.7, "PBEsol": 2.78, "RPBE": 2.37}}}], "result": {"in the perfect crystal": {"migration_barrier_eV": {"r²SCAN": 1.3, "RPBE": 1.1}}, "along [001]": {"migration_barrier_eV": {"r²SCAN": 2.82, "PBEsol": 2.61, "RPBE": 2.54}}, "along [1-30]": {"migration_barrier_eV": {"r²SCAN": 2.7, "PBEsol": 2.78, "RPBE": 2.37}}, "segregation_energy_eV_negative_if_bound": {"r²SCAN": -4.82, "PBEsol": -4.61, "RPBE": -4.42}, "easiest_top_over_the_lowest_state_in_the_perfect_crystal_eV": {"r²SCAN": -2.12, "PBEsol": -2.0, "RPBE": -2.05}, "easiest_direction_less_the_perfect_crystal_eV": {"r²SCAN": 1.39, "RPBE": 1.27}, "with_the_segregation_energy_counted": {"about": "That difference plus the segregation energy is the change in the activation energy of the flux that this defect carries, while it's dilute and in equilibrium with the perfect crystal. A strongly bound one soon fills its sites, and then gains less. Another defect may carry more.", "easiest_direction_less_the_perfect_crystal_eV": {"r²SCAN": -3.42, "RPBE": -3.15}}, "log10_rates": {"about": "The common logarithm of (kT/h) exp(−E/kT), per second, with that migration barrier as E. The prefactor is assumed, and entropies and correlation are left out, so it may be off by a few powers of ten. It's for a defect that is already there.", "at_100_C": {"easiest direction": {"r²SCAN": -23.6, "PBEsol": -22.4, "RPBE": -19.1, "spread": 4.5}, "perfect crystal": {"r²SCAN": -4.7, "RPBE": -2.0}}, "at_400_C": {"easiest direction": {"r²SCAN": -7.1, "PBEsol": -6.4, "RPBE": -4.6, "spread": 2.5}, "perfect crystal": {"r²SCAN": 3.4, "RPBE": 4.9}}}}, "structures": {"of": "O as an interstitial, or on a site beside an interstitial N atom, at the boundary, relaxed in r²SCAN", "cell_A": [[4.2322, 6.6917, 0.0], [-4.2322, 6.6917, 0.0], [0.0, 0.0, 26.7021]], "boundary_at_z_A": 13.35, "symbols": "Ti Ti Ti Ti Ti Ti Ti Ti N N N N N N N N Ti Ti Ti Ti Ti Ti Ti Ti Ti Ti Ti Ti Ti Ti Ti Ti Ti Ti Ti Ti Ti Ti Ti Ti Ti Ti Ti Ti Ti Ti Ti Ti Ti Ti Ti Ti Ti Ti Ti Ti Ti Ti Ti Ti Ti Ti Ti Ti Ti Ti Ti Ti Ti Ti Ti Ti Ti Ti Ti Ti Ti Ti Ti Ti Ti Ti Ti Ti N N N N N N N N N N N N N N N N N N N N N N N N N N N N N N N N N N N N N N N N N N N N N N N N N N N N N N N N N N N N N N N N N N N N O", "lowest_form_A": [[0.0, 6.26, 0.69], [2.12, 4.11, 1.06], [2.12, 0.76, 25.64], [0.0, 2.92, 26.01], [0.0, 12.96, 0.69], [2.12, 10.8, 1.06], [2.12, 7.46, 25.64], [0.0, 9.61, 26.01], [2.12, 6.31, 0.65], [0.0, 4.24, 1.18], [0.0, 0.9, 25.52], [2.12, 2.97, 26.06], [2.12, 13.0, 0.65], [0.0, 10.93, 1.18], [0.0, 7.59, 25.52], [2.12, 9.66, 26.06], [0.01, 2.4, 2.14], [2.12, 0.36, 2.56], [0.01, 5.04, 3.28], [2.13, 3.06, 4.04], [0.02, 0.99, 4.62], [2.14, 5.74, 5.33], [0.02, 3.72, 5.95], [2.14, 1.72, 6.64], [0.03, 6.41, 7.32], [2.14, 4.39, 7.95], [0.03, 2.45, 8.66], [2.14, 0.37, 9.25], [0.03, 5.12, 9.99], [2.17, 3.09, 10.69], [0.05, 1.04, 11.22], [2.15, 6.0, 12.26], [0.02, 3.87, 12.5], [-0.01, 0.43, 14.08], [1.97, 2.58, 14.21], [-0.03, 4.22, 15.56], [2.08, 6.32, 15.96], [-0.02, 1.58, 16.77], [2.09, 3.58, 17.43], [-0.02, 5.68, 18.02], [2.09, 0.92, 18.76], [-0.02, 2.98, 19.4], [2.09, 4.97, 20.06], [-0.02, 0.28, 20.74], [2.1, 2.31, 21.39], [-0.02, 4.27, 22.09], [2.1, 6.35, 22.68], [-0.01, 1.64, 23.44], [2.11, 3.67, 24.13], [-0.0, 5.71, 24.57], [0.01, 9.09, 2.14], [2.12, 7.05, 2.56], [0.01, 11.72, 3.27], [2.13, 9.75, 4.04], [0.02, 7.68, 4.62], [2.13, 12.43, 5.33], [0.02, 10.4, 5.96], [2.14, 8.41, 6.64], [0.03, 13.1, 7.32], [2.14, 11.08, 7.96], [0.03, 9.14, 8.68], [2.16, 7.06, 9.26], [0.03, 11.78, 10.01], [2.13, 9.76, 10.7], [0.03, 7.73, 11.16], [2.15, 12.66, 12.23], [0.02, 10.56, 12.62], [-0.02, 7.09, 14.06], [2.09, 9.31, 14.38], [-0.06, 10.94, 15.51], [2.1, 13.0, 15.96], [-0.04, 8.3, 16.69], [2.07, 10.28, 17.44], [-0.03, 12.35, 18.03], [2.08, 7.62, 18.76], [-0.03, 9.66, 19.37], [2.1, 11.66, 20.07], [-0.02, 6.97, 20.74], [2.1, 9.01, 21.38], [-0.02, 10.96, 22.09], [2.1, 13.04, 22.68], [-0.01, 8.34, 23.44], [2.11, 10.37, 24.13], [-0.01, 12.4, 24.58], [2.12, 2.36, 2.1], [0.01, 0.34, 2.57], [2.13, 5.03, 3.27], [0.01, 3.04, 4.0], [2.13, 1.02, 4.63], [0.02, 5.71, 5.3], [2.14, 3.73, 6.0], [0.02, 1.72, 6.64], [2.14, 6.4, 7.29], [0.03, 4.42, 7.98], [2.15, 2.41, 8.65], [0.04, 0.4, 9.27], [2.15, 5.1, 10.01], [0.03, 3.12, 10.62], [2.18, 1.05, 11.17], [0.03, 5.91, 12.12], [2.16, 3.86, 12.64], [2.12, 0.3, 14.02], [-0.1, 2.33, 14.97], [2.07, 4.24, 15.46], [-0.02, 6.31, 15.96], [2.09, 1.59, 16.73], [-0.03, 3.62, 17.44], [2.09, 5.64, 18.03], [-0.03, 0.94, 18.76], [2.09, 2.95, 19.41], [-0.02, 4.97, 20.06], [2.1, 0.29, 20.72], [-0.02, 2.29, 21.42], [2.1, 4.3, 22.07], [-0.01, 6.33, 22.7], [2.11, 1.64, 23.44], [-0.01, 3.65, 24.13], [2.11, 5.68, 24.62], [2.12, 9.05, 2.1], [0.01, 7.03, 2.57], [2.13, 11.72, 3.27], [0.01, 9.73, 4.0], [2.13, 7.71, 4.63], [0.02, 12.4, 5.29], [2.14, 10.42, 6.0], [0.02, 8.41, 6.65], [2.14, 13.09, 7.29], [0.03, 11.11, 7.99], [2.14, 9.1, 8.65], [0.04, 7.1, 9.29], [2.15, 11.79, 10.02], [0.03, 9.78, 10.73], [2.16, 7.76, 11.21], [0.03, 12.54, 12.13], [2.16, 10.44, 12.7], [2.12, 7.07, 14.01], [-0.06, 9.11, 14.51], [2.09, 10.97, 15.49], [-0.03, 12.98, 16.0], [2.06, 8.3, 16.72], [-0.03, 10.31, 17.4], [2.09, 12.32, 18.04], [-0.03, 7.65, 18.71], [2.09, 9.64, 19.42], [-0.02, 11.66, 20.07], [2.1, 6.99, 20.72], [-0.02, 8.98, 21.4], [2.1, 10.99, 22.07], [-0.01, 13.02, 22.71], [2.11, 8.33, 23.44], [-0.01, 10.34, 24.13], [2.11, 12.37, 24.62], [0.4, 1.92, 12.84]], "top_of_the_easiest_route_A": [[0.0, 6.26, 0.69], [2.12, 4.11, 1.06], [2.12, 0.76, 25.64], [0.0, 2.92, 26.01], [0.0, 12.96, 0.69], [2.12, 10.8, 1.06], [2.12, 7.46, 25.64], [0.0, 9.61, 26.01], [2.12, 6.31, 0.65], [0.0, 4.24, 1.18], [0.0, 0.9, 25.52], [2.12, 2.97, 26.06], [2.12, 13.0, 0.65], [0.0, 10.93, 1.18], [0.0, 7.59, 25.52], [2.12, 9.66, 26.06], [0.0, 2.39, 2.14], [2.12, 0.35, 2.56], [-0.0, 5.03, 3.28], [2.12, 3.05, 4.03], [0.0, 0.98, 4.62], [2.12, 5.72, 5.32], [-0.0, 3.7, 5.95], [2.12, 1.7, 6.65], [0.01, 6.39, 7.32], [2.11, 4.38, 7.95], [0.0, 2.4, 8.65], [2.08, 0.34, 9.25], [-0.0, 5.09, 9.98], [2.18, 3.02, 10.61], [0.0, 1.08, 11.31], [2.1, 5.98, 12.19], [0.22, 3.75, 12.47], [0.03, 0.13, 13.95], [1.98, 2.46, 14.37], [0.14, 4.44, 15.7], [2.17, 6.39, 15.93], [0.02, 1.6, 16.78], [2.14, 3.6, 17.47], [-0.0, 5.71, 18.11], [2.12, 0.96, 18.74], [0.0, 2.97, 19.42], [2.12, 4.99, 20.07], [-0.0, 0.3, 20.73], [2.12, 2.33, 21.39], [-0.0, 4.29, 22.09], [2.12, 6.35, 22.68], [-0.0, 1.65, 23.44], [2.12, 3.68, 24.14], [0.0, 5.72, 24.57], [-0.0, 9.08, 2.14], [2.12, 7.04, 2.56], [0.0, 11.72, 3.28], [2.12, 9.74, 4.03], [0.0, 7.67, 4.61], [2.11, 12.41, 5.33], [0.0, 10.39, 5.95], [2.11, 8.4, 6.65], [-0.0, 13.07, 7.3], [2.12, 11.07, 7.95], [-0.01, 9.11, 8.65], [2.16, 7.03, 9.25], [0.01, 11.77, 10.06], [2.06, 9.7, 10.64], [0.02, 7.71, 11.13], [2.17, 12.66, 12.16], [-0.08, 10.47, 12.66], [-0.0, 7.06, 14.02], [2.39, 9.3, 14.45], [-0.05, 10.94, 15.52], [2.07, 13.01, 15.97], [-0.01, 8.34, 16.64], [2.1, 10.3, 17.41], [-0.01, 12.37, 18.05], [2.12, 7.66, 18.73], [-0.01, 9.66, 19.39], [2.11, 11.68, 20.06], [0.0, 7.0, 20.75], [2.11, 9.02, 21.39], [0.0, 10.98, 22.09], [2.11, 13.05, 22.68], [0.0, 8.35, 23.43], [2.12, 10.37, 24.14], [-0.0, 12.41, 24.58], [2.12, 2.35, 2.09], [0.0, 0.34, 2.57], [2.12, 5.02, 3.27], [0.0, 3.03, 4.0], [2.12, 1.01, 4.63], [0.0, 5.7, 5.29], [2.12, 3.71, 5.99], [0.0, 1.69, 6.63], [2.12, 6.38, 7.28], [0.0, 4.38, 7.97], [2.12, 2.38, 8.63], [0.0, 0.37, 9.29], [2.12, 5.07, 10.0], [-0.01, 3.06, 10.58], [2.13, 1.03, 11.21], [-0.47, 3.97, 14.14], [2.16, 3.77, 12.64], [2.17, 0.23, 14.01], [0.1, 1.86, 13.18], [2.12, 4.27, 15.51], [0.01, 6.4, 15.99], [2.11, 1.65, 16.66], [-0.0, 3.62, 17.5], [2.12, 5.67, 18.05], [-0.0, 0.97, 18.73], [2.11, 2.97, 19.43], [-0.0, 4.99, 20.08], [2.12, 0.32, 20.71], [-0.0, 2.3, 21.43], [2.12, 4.32, 22.08], [-0.0, 6.34, 22.71], [2.12, 1.64, 23.45], [-0.0, 3.66, 24.13], [2.12, 5.68, 24.62], [2.12, 9.05, 2.1], [0.0, 7.03, 2.57], [2.12, 11.71, 3.26], [0.0, 9.72, 4.0], [2.12, 7.7, 4.63], [0.0, 12.39, 5.28], [2.12, 10.4, 5.99], [0.0, 8.39, 6.63], [2.12, 13.07, 7.28], [0.0, 11.09, 7.99], [2.12, 9.07, 8.64], [0.01, 7.07, 9.27], [2.12, 11.76, 10.02], [-0.0, 9.76, 10.72], [2.12, 7.75, 11.2], [0.01, 12.48, 12.11], [0.02, 5.88, 12.07], [2.1, 6.94, 14.0], [-0.01, 9.09, 14.5], [1.99, 11.0, 15.59], [0.0, 13.0, 16.0], [2.14, 8.36, 16.63], [-0.01, 10.33, 17.42], [2.11, 12.35, 18.05], [0.0, 7.68, 18.72], [2.12, 9.67, 19.42], [-0.0, 11.67, 20.08], [2.11, 7.01, 20.71], [-0.0, 9.0, 21.42], [2.11, 11.01, 22.08], [0.0, 13.04, 22.7], [2.12, 8.34, 23.45], [-0.0, 10.35, 24.13], [2.12, 12.38, 24.62], [1.97, 10.41, 12.52]]}, "run_times": ["search for forms and paths on the learned potential PET-MAD, 2 runs (129 to 153 atoms): 39 to 7,302 s each on 16 vCPUs (AMD EPYC).", "r²SCAN relaxations of forms, paths and saddles in the DFT code, 71 runs (129 to 153 atoms): 219 to 8,029 s each on 8 vCPUs (AMD EPYC, AMD EPYC 9755, Intel Xeon, Intel Xeon 6975P-C).", "search for forms and paths on the learned potential PET-MAD, 35 runs (129 to 153 atoms): 2 to 4,631 s each on 8 vCPUs (AMD EPYC, Intel Xeon).", "r²SCAN single point, with a search for lower electronic states, in the DFT code, 12 runs (129 to 153 atoms): 31 to 53 s each on one H100.", "PBEsol stresses of the perfect crystal, for its lattice, in the DFT code (2 atoms): 5 s on 16 vCPUs (AMD EPYC).", "PBEsol single point, with a search for lower electronic states, in the DFT code, 7 runs (129 to 153 atoms): 20 to 27 s each on one H100.", "RPBE stresses of the perfect crystal, for its lattice, in the DFT code (2 atoms): 5 s on 16 vCPUs (AMD EPYC).", "RPBE single point, with a search for lower electronic states, in the DFT code, 7 runs (129 to 153 atoms): 21 to 31 s each on one H100.", "r²SCAN relaxations of forms, paths and saddles in the DFT code, 11 runs (129 atoms): 9 to 77 s each on one H100.", "force constants on the learned potential PET-MAD, from which DFT's optimiser starts, 4 runs (129 atoms): 26 to 31 s each on 8 vCPUs (AMD EPYC).", "r²SCAN single point, with a search for lower electronic states, in the DFT code (128 atoms): 276 s on 16 vCPUs (AMD EPYC).", "PBEsol single point, with a search for lower electronic states, in the DFT code (128 atoms): 163 s on 16 vCPUs (AMD EPYC).", "RPBE single point, with a search for lower electronic states, in the DFT code (128 atoms): 169 s on 16 vCPUs (AMD EPYC)."]}